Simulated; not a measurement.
{"series": "Thermal ALD from Ir(EtCp)(cod) and H2", "what_changes": "the film or its face", "about": "These values are gathered from the members' own records, and the series may have further members that aren't given here. A pair of members is compared in the methods that have both. The methods disagree on it if two put it in opposite orders, each by more than any stated margin, and it's otherwise too close to tell if one is within that margin. Signs are counted likewise. A percentage is null where the mean size is within the margin. Agreement between methods doesn't show that they're right.", "quantities": [{"quantity": "the lowest temperature at which the film grows, limited or not, in K", "methods_and_checks": ["Our own mean-field simulations of thermal ALD on one face of the film, every 25 °C from 50 to 650 °C, with rate constants from plane-wave DFT: rev-vdW-DF2's structures and vibrations, and each functional's single points. Doses are 10 Pa of the precursor for 2 s and 100 Pa of each co-reactant for 10 s. optB88-vdW is close kin to rev-vdW-DF2, and RPBE has no dispersion, which can give a molecule a false barrier to landing. The model has only the film's own surface and buries free carbon only where a quantity says so, so it can miss the decomposition that ends a real window. It assumes that by-products never return, so that an uphill cycle can run, that a dose of Si or B limits itself, and that just one layer of a compound film can react in a cycle, and mixes freely. It also assumes that H and a co-reactant's own species don't crowd the precursor's, though in DFT's layers they do. Many windows rest on that, so a note gives rev-vdW-DF2's value with shared crowding where it differs. Each cycle has its own list of steps, whose choice can change a carbon-bearing precursor's growth hundreds of times, and decide whether there is any. A full layer can jam, since a step's products need their whole size in it, which can give a false lack of growth. Growth can be very sensitive to those sizes: making one residue 7% smaller cut one cycle's a hundredfold, and giving fragments that differ only in H their own sizes, in place of one, moved some onsets by over 200 K, in several functionals alike. Growth counts as the film's where it's near its composition, the precursor doesn't go on depositing with its residues, and no one foreign solid stays favoured, with over one atom a nm² of its foreign elements on the face, through all the doses (in unlimited growth, the precursor's) of the last cycle, or of most of the last ones where they swing. One usually is after some dose, so a real film may be impure. Growth doesn't count as self-limited where a longer dose of the precursor, or of a co-reactant with Al or Zn, was found to raise the deposit steeply, to several layers. All four functionals put every checked deposition from a halide, a carbonyl or RuO4 too far uphill, by about half of its enthalpy's mean size, so a lack of growth, or etching, may be false even where they agree. This model missed our pass mark against published processes (70% of each outcome right, and temperatures within 50 K, better than guessing their median and 75% in order). So did an earlier version, whose cases guided its changes. It ran at its own doses, on flat faces, and is fitted to no case, but wasn't built blind to any. Growth counted, self-limited or not, at any temperature that the paper tried, unless one foreign solid stayed favoured. The figures are rev-vdW-DF2's. Its new cases are too few for a pass. Of 6 processes that grew the metal, it grew it in 3, but all of those are just old cases with one more dose. In 6 that grew an oxide or a nitride, it grew no metal, but nothing else either. For 7 precursors, its temperatures of decomposition were a mean 219 K from the published ones (42% of the absolute temperature; +162 K with its sign), or 120 K (23%; +40 K) if their carbon can become graphite, against 85 K for guessing their median. Many of the published ones are only upper bounds, and one is disputed. On the old cases, which are no test of the changes, it grew the metal in 19 of the 24 that did (RPBE in 4, and rev-vdW-DF2 in 2 if every adsorbate crowds every other), and wrongly in 3 of the 11 that didn't. It was off by 78 K (16%; +58 K) in 18 lowest reported temperatures of growth, against 47 K for guessing, and by 267 K (50%; +255 K) in 8 of decomposition, or 126 K (24%; +37 K) with graphite, against 86 K. Temperatures outside 50 to 650 °C count as those ends, and without graphite 9 of the 15 precursors didn't decompose below 650 °C. Most of the processes that grew the metal burn the ligands of Ru, Rh or Ir, and none confirms the model's growth from a chloride, or of a silicide or an aluminide. The model also missed our pass mark on published processes for Co, Cu, Ni, Pt, W and four nitrides, with no silicide or aluminide among them. They were listed beforehand, but the model was then changed after runs on closely related cycles, and a few weren't calculated. In rev-vdW-DF2 it grew the metal in 13 of 15 that did (7 if every adsorbate crowds every other, and 4 in RPBE), though two of those were only a Cu precursor's own decomposition. The count stayed at 13 until more of nitrogen's steps were added, which made it 14, but that came after these results had been seen, so the gain is no test. It grew the metal in just 2 of 12 more that had been set aside as poorer tests. It grew a conducting nitride in 2 of 10 that did, and only from 450 °C. Of 28 that gave an oxide, another nitride or nothing, it wrongly grew the conductor in 11 (4 with that crowding), and nothing in 14. With O₂ or O₃ as the only co-reactant, all 12 processes of Co, Cu, Ni and W really gave oxides, but it gave the metal in 7. It was off by a mean 122 K (23% of the absolute temperature; +89 K with its sign) in 11 lowest reported temperatures of growth, most of all on the nitrides, against 79 K for guessing their median. In 11 temperatures of decomposition, many only bounds and none on Cu or Ni, it was off by 264 K (51%; +264 K), or 135 K (26%; +84 K) with graphite, against 66 K. Those figures count as 650 °C the 2 that didn't grow below that, and the 7 that didn't decompose (1 with graphite)."], "members": [{"member": "Ir(100)", "note": "None up to 923 K in RPBE. With shared crowding, 673 K. At 350 °C rev-vdW-DF2 favours solid C after Ir(EtCp)(cod), by 0.97 eV an atom. The model keeps such atoms on top, for another dose to remove, so a real film may be less pure, or that solid. The precursor's carbon has no sink in the model's main runs, so any that stays shuts the face, and limits the growth by assumption. A lack of deposition by the precursor alone, or a window's upper end, is therefore no sign that it's stable. In the other limit, if its carbon can also become graphite with no barrier, which may be too easy, the precursor alone first goes on depositing at 325 °C in rev-vdW-DF2. Only bare C atoms and chains become graphite, so any other fragments can jam the face, and delay that by over 100 K.", "rev-vdW-DF2": 573.0, "r²SCAN+rVV10": 573.0, "optB88-vdW": 548.0}, {"member": "Ir(111)", "note": "None up to 923 K in rev-vdW-DF2, optB88-vdW and RPBE. The cycles already deposit from 598 K in rev-vdW-DF2 (solid C) and 573 K in optB88-vdW (solid C), and only the favouring of that solid keeps this from counting. How much of it would form wasn't calculated. The precursor's carbon has no sink in the model's main runs, so any that stays shuts the face, and limits the growth by assumption. A lack of deposition by the precursor alone, or a window's upper end, is therefore no sign that it's stable. In the other limit, if its carbon can also become graphite with no barrier, which may be too easy, the precursor alone first goes on depositing at 350 °C in rev-vdW-DF2. Only bare C atoms and chains become graphite, so any other fragments can jam the face, and delay that by over 100 K.", "r²SCAN+rVV10": 623.0}, {"member": "Ir(211)", "note": "With shared crowding, 898 K. The cycles already deposit from 623 K in optB88-vdW (solid C), and only the favouring of that solid keeps this from counting. How much of it would form wasn't calculated. At 375 °C rev-vdW-DF2 favours solid C after Ir(EtCp)(cod), by 0.72 eV an atom. The model keeps such atoms on top, for another dose to remove, so a real film may be less pure, or that solid. In the model all sites are alike, and each fragment and top has the best place that was found, so on this face every site can act as the step's edge, and the terraces have no paths of their own. As the precursor lands, a ligand already lets go of much of its hold on the metal, so its binding includes that, and its first barriers aren't those of the whole molecule. Whether a search finds such a form is partly chance, and can make similar precursors' binding differ by over 2 eV. The precursor's carbon has no sink in the model's main runs, so any that stays shuts the face, and limits the growth by assumption. A lack of deposition by the precursor alone, or a window's upper end, is therefore no sign that it's stable. In the other limit, if its carbon can also become graphite with no barrier, which may be too easy, the precursor alone first goes on depositing at 375 °C in rev-vdW-DF2. Only bare C atoms and chains become graphite, so any other fragments can jam the face, and delay that by over 100 K. At 350 °C in r²SCAN+rVV10; 350 °C in optB88-vdW the cycles don't settle, but swing, and their mean is given. Such swings need the model's uniform layer, and may not be real.", "rev-vdW-DF2": 598.0, "r²SCAN+rVV10": 623.0, "optB88-vdW": 648.0, "RPBE": 623.0}], "agreement": {"margin": 25.0, "all methods but RPBE": {"on_each_member's_sign": {"agree": 2, "disagree": 0}, "on_each_pair's_order": {"agree": 0, "disagree": 0, "too_close_to_tell": 1}}, "all methods": {"on_each_member's_sign": {"agree": 2, "disagree": 0}, "on_each_pair's_order": {"agree": 0, "disagree": 0, "too_close_to_tell": 1}}, "rev-vdW-DF2 against r²SCAN+rVV10": {"on_each_member's_sign": {"agree": 2, "disagree": 0}, "on_each_pair's_order": {"agree": 0, "disagree": 0, "too_close_to_tell": 1}, "mean_difference": -12.5, "mean_absolute_difference_as_percent_of_the_mean_size": 2.1, "mean_absolute_difference_in_changes_between_members_as_percent_of_their_mean_size": 50.0}, "optB88-vdW against r²SCAN+rVV10": {"on_each_member's_sign": {"agree": 2, "disagree": 0}, "on_each_pair's_order": {"agree": 1, "disagree": 0}, "mean_difference": 0.0, "mean_absolute_difference_as_percent_of_the_mean_size": 4.2, "mean_absolute_difference_in_changes_between_members_as_percent_of_their_mean_size": 100.0}}}, {"quantity": "the lowest temperature at which one dose of the precursor by itself leaves a C atom a nm² in broken ligands, in K", "methods_and_checks": ["Our own mean-field simulations of thermal ALD on one face of the film, every 25 °C from 50 to 650 °C, with rate constants from plane-wave DFT: rev-vdW-DF2's structures and vibrations, and each functional's single points. Doses are 10 Pa of the precursor for 2 s and 100 Pa of each co-reactant for 10 s. optB88-vdW is close kin to rev-vdW-DF2, and RPBE has no dispersion, which can give a molecule a false barrier to landing. The model has only the film's own surface and buries free carbon only where a quantity says so, so it can miss the decomposition that ends a real window. It assumes that by-products never return, so that an uphill cycle can run, that a dose of Si or B limits itself, and that just one layer of a compound film can react in a cycle, and mixes freely. It also assumes that H and a co-reactant's own species don't crowd the precursor's, though in DFT's layers they do. Many windows rest on that, so a note gives rev-vdW-DF2's value with shared crowding where it differs. Each cycle has its own list of steps, whose choice can change a carbon-bearing precursor's growth hundreds of times, and decide whether there is any. A full layer can jam, since a step's products need their whole size in it, which can give a false lack of growth. Growth can be very sensitive to those sizes: making one residue 7% smaller cut one cycle's a hundredfold, and giving fragments that differ only in H their own sizes, in place of one, moved some onsets by over 200 K, in several functionals alike. Growth counts as the film's where it's near its composition, the precursor doesn't go on depositing with its residues, and no one foreign solid stays favoured, with over one atom a nm² of its foreign elements on the face, through all the doses (in unlimited growth, the precursor's) of the last cycle, or of most of the last ones where they swing. One usually is after some dose, so a real film may be impure. Growth doesn't count as self-limited where a longer dose of the precursor, or of a co-reactant with Al or Zn, was found to raise the deposit steeply, to several layers. All four functionals put every checked deposition from a halide, a carbonyl or RuO4 too far uphill, by about half of its enthalpy's mean size, so a lack of growth, or etching, may be false even where they agree. This model missed our pass mark against published processes (70% of each outcome right, and temperatures within 50 K, better than guessing their median and 75% in order). So did an earlier version, whose cases guided its changes. It ran at its own doses, on flat faces, and is fitted to no case, but wasn't built blind to any. Growth counted, self-limited or not, at any temperature that the paper tried, unless one foreign solid stayed favoured. The figures are rev-vdW-DF2's. Its new cases are too few for a pass. Of 6 processes that grew the metal, it grew it in 3, but all of those are just old cases with one more dose. In 6 that grew an oxide or a nitride, it grew no metal, but nothing else either. For 7 precursors, its temperatures of decomposition were a mean 219 K from the published ones (42% of the absolute temperature; +162 K with its sign), or 120 K (23%; +40 K) if their carbon can become graphite, against 85 K for guessing their median. Many of the published ones are only upper bounds, and one is disputed. On the old cases, which are no test of the changes, it grew the metal in 19 of the 24 that did (RPBE in 4, and rev-vdW-DF2 in 2 if every adsorbate crowds every other), and wrongly in 3 of the 11 that didn't. It was off by 78 K (16%; +58 K) in 18 lowest reported temperatures of growth, against 47 K for guessing, and by 267 K (50%; +255 K) in 8 of decomposition, or 126 K (24%; +37 K) with graphite, against 86 K. Temperatures outside 50 to 650 °C count as those ends, and without graphite 9 of the 15 precursors didn't decompose below 650 °C. Most of the processes that grew the metal burn the ligands of Ru, Rh or Ir, and none confirms the model's growth from a chloride, or of a silicide or an aluminide. The model also missed our pass mark on published processes for Co, Cu, Ni, Pt, W and four nitrides, with no silicide or aluminide among them. They were listed beforehand, but the model was then changed after runs on closely related cycles, and a few weren't calculated. In rev-vdW-DF2 it grew the metal in 13 of 15 that did (7 if every adsorbate crowds every other, and 4 in RPBE), though two of those were only a Cu precursor's own decomposition. The count stayed at 13 until more of nitrogen's steps were added, which made it 14, but that came after these results had been seen, so the gain is no test. It grew the metal in just 2 of 12 more that had been set aside as poorer tests. It grew a conducting nitride in 2 of 10 that did, and only from 450 °C. Of 28 that gave an oxide, another nitride or nothing, it wrongly grew the conductor in 11 (4 with that crowding), and nothing in 14. With O₂ or O₃ as the only co-reactant, all 12 processes of Co, Cu, Ni and W really gave oxides, but it gave the metal in 7. It was off by a mean 122 K (23% of the absolute temperature; +89 K with its sign) in 11 lowest reported temperatures of growth, most of all on the nitrides, against 79 K for guessing their median. In 11 temperatures of decomposition, many only bounds and none on Cu or Ni, it was off by 264 K (51%; +264 K), or 135 K (26%; +84 K) with graphite, against 66 K. Those figures count as 650 °C the 2 that didn't grow below that, and the 7 that didn't decompose (1 with graphite)."], "members": [{"member": "Ir(100)", "note": "None up to 923 K in RPBE. Perhaps lower in rev-vdW-DF2, r²SCAN+rVV10 and optB88-vdW. The precursor's carbon has no sink in the model's main runs, so any that stays shuts the face, and limits the growth by assumption. A lack of deposition by the precursor alone, or a window's upper end, is therefore no sign that it's stable. In the other limit, if its carbon can also become graphite with no barrier, which may be too easy, the precursor alone first goes on depositing at 325 °C in rev-vdW-DF2. Only bare C atoms and chains become graphite, so any other fragments can jam the face, and delay that by over 100 K.", "rev-vdW-DF2": 323.0, "r²SCAN+rVV10": 323.0, "optB88-vdW": 323.0}, {"member": "Ir(111)", "note": "None up to 923 K in RPBE. Perhaps lower in rev-vdW-DF2, r²SCAN+rVV10 and optB88-vdW. The precursor's carbon has no sink in the model's main runs, so any that stays shuts the face, and limits the growth by assumption. A lack of deposition by the precursor alone, or a window's upper end, is therefore no sign that it's stable. In the other limit, if its carbon can also become graphite with no barrier, which may be too easy, the precursor alone first goes on depositing at 350 °C in rev-vdW-DF2. Only bare C atoms and chains become graphite, so any other fragments can jam the face, and delay that by over 100 K.", "rev-vdW-DF2": 323.0, "r²SCAN+rVV10": 323.0, "optB88-vdW": 323.0}, {"member": "Ir(211)", "note": "Perhaps lower in rev-vdW-DF2, r²SCAN+rVV10, optB88-vdW and RPBE. In the model all sites are alike, and each fragment and top has the best place that was found, so on this face every site can act as the step's edge, and the terraces have no paths of their own. As the precursor lands, a ligand already lets go of much of its hold on the metal, so its binding includes that, and its first barriers aren't those of the whole molecule. Whether a search finds such a form is partly chance, and can make similar precursors' binding differ by over 2 eV. The precursor's carbon has no sink in the model's main runs, so any that stays shuts the face, and limits the growth by assumption. A lack of deposition by the precursor alone, or a window's upper end, is therefore no sign that it's stable. In the other limit, if its carbon can also become graphite with no barrier, which may be too easy, the precursor alone first goes on depositing at 375 °C in rev-vdW-DF2. Only bare C atoms and chains become graphite, so any other fragments can jam the face, and delay that by over 100 K.", "rev-vdW-DF2": 323.0, "r²SCAN+rVV10": 323.0, "optB88-vdW": 323.0, "RPBE": 323.0}], "agreement": {"margin": 25.0, "all methods but RPBE": {"on_each_member's_sign": {"agree": 3, "disagree": 0}, "on_each_pair's_order": {"agree": 0, "disagree": 0, "too_close_to_tell": 3}}, "all methods": {"on_each_member's_sign": {"agree": 3, "disagree": 0}, "on_each_pair's_order": {"agree": 0, "disagree": 0, "too_close_to_tell": 3}}, "r²SCAN+rVV10 against rev-vdW-DF2": {"on_each_member's_sign": {"agree": 3, "disagree": 0}, "on_each_pair's_order": {"agree": 0, "disagree": 0, "too_close_to_tell": 3}, "mean_difference": 0.0, "mean_absolute_difference_as_percent_of_the_mean_size": 0.0, "mean_absolute_difference_in_changes_between_members_as_percent_of_their_mean_size": null}, "optB88-vdW against rev-vdW-DF2": {"on_each_member's_sign": {"agree": 3, "disagree": 0}, "on_each_pair's_order": {"agree": 0, "disagree": 0, "too_close_to_tell": 3}, "mean_difference": 0.0, "mean_absolute_difference_as_percent_of_the_mean_size": 0.0, "mean_absolute_difference_in_changes_between_members_as_percent_of_their_mean_size": null}}}, {"quantity": "the lowest temperature at which the precursor by itself goes on depositing if its carbon can also become graphite with no barrier, in K", "methods_and_checks": ["Our own mean-field simulations of thermal ALD on one face of the film, every 25 °C from 50 to 650 °C, with rate constants from plane-wave DFT: rev-vdW-DF2's structures and vibrations, and each functional's single points. Doses are 10 Pa of the precursor for 2 s and 100 Pa of each co-reactant for 10 s. optB88-vdW is close kin to rev-vdW-DF2, and RPBE has no dispersion, which can give a molecule a false barrier to landing. The model has only the film's own surface and buries free carbon only where a quantity says so, so it can miss the decomposition that ends a real window. It assumes that by-products never return, so that an uphill cycle can run, that a dose of Si or B limits itself, and that just one layer of a compound film can react in a cycle, and mixes freely. It also assumes that H and a co-reactant's own species don't crowd the precursor's, though in DFT's layers they do. Many windows rest on that, so a note gives rev-vdW-DF2's value with shared crowding where it differs. Each cycle has its own list of steps, whose choice can change a carbon-bearing precursor's growth hundreds of times, and decide whether there is any. A full layer can jam, since a step's products need their whole size in it, which can give a false lack of growth. Growth can be very sensitive to those sizes: making one residue 7% smaller cut one cycle's a hundredfold, and giving fragments that differ only in H their own sizes, in place of one, moved some onsets by over 200 K, in several functionals alike. Growth counts as the film's where it's near its composition, the precursor doesn't go on depositing with its residues, and no one foreign solid stays favoured, with over one atom a nm² of its foreign elements on the face, through all the doses (in unlimited growth, the precursor's) of the last cycle, or of most of the last ones where they swing. One usually is after some dose, so a real film may be impure. Growth doesn't count as self-limited where a longer dose of the precursor, or of a co-reactant with Al or Zn, was found to raise the deposit steeply, to several layers. All four functionals put every checked deposition from a halide, a carbonyl or RuO4 too far uphill, by about half of its enthalpy's mean size, so a lack of growth, or etching, may be false even where they agree. This model missed our pass mark against published processes (70% of each outcome right, and temperatures within 50 K, better than guessing their median and 75% in order). So did an earlier version, whose cases guided its changes. It ran at its own doses, on flat faces, and is fitted to no case, but wasn't built blind to any. Growth counted, self-limited or not, at any temperature that the paper tried, unless one foreign solid stayed favoured. The figures are rev-vdW-DF2's. Its new cases are too few for a pass. Of 6 processes that grew the metal, it grew it in 3, but all of those are just old cases with one more dose. In 6 that grew an oxide or a nitride, it grew no metal, but nothing else either. For 7 precursors, its temperatures of decomposition were a mean 219 K from the published ones (42% of the absolute temperature; +162 K with its sign), or 120 K (23%; +40 K) if their carbon can become graphite, against 85 K for guessing their median. Many of the published ones are only upper bounds, and one is disputed. On the old cases, which are no test of the changes, it grew the metal in 19 of the 24 that did (RPBE in 4, and rev-vdW-DF2 in 2 if every adsorbate crowds every other), and wrongly in 3 of the 11 that didn't. It was off by 78 K (16%; +58 K) in 18 lowest reported temperatures of growth, against 47 K for guessing, and by 267 K (50%; +255 K) in 8 of decomposition, or 126 K (24%; +37 K) with graphite, against 86 K. Temperatures outside 50 to 650 °C count as those ends, and without graphite 9 of the 15 precursors didn't decompose below 650 °C. Most of the processes that grew the metal burn the ligands of Ru, Rh or Ir, and none confirms the model's growth from a chloride, or of a silicide or an aluminide. The model also missed our pass mark on published processes for Co, Cu, Ni, Pt, W and four nitrides, with no silicide or aluminide among them. They were listed beforehand, but the model was then changed after runs on closely related cycles, and a few weren't calculated. In rev-vdW-DF2 it grew the metal in 13 of 15 that did (7 if every adsorbate crowds every other, and 4 in RPBE), though two of those were only a Cu precursor's own decomposition. The count stayed at 13 until more of nitrogen's steps were added, which made it 14, but that came after these results had been seen, so the gain is no test. It grew the metal in just 2 of 12 more that had been set aside as poorer tests. It grew a conducting nitride in 2 of 10 that did, and only from 450 °C. Of 28 that gave an oxide, another nitride or nothing, it wrongly grew the conductor in 11 (4 with that crowding), and nothing in 14. With O₂ or O₃ as the only co-reactant, all 12 processes of Co, Cu, Ni and W really gave oxides, but it gave the metal in 7. It was off by a mean 122 K (23% of the absolute temperature; +89 K with its sign) in 11 lowest reported temperatures of growth, most of all on the nitrides, against 79 K for guessing their median. In 11 temperatures of decomposition, many only bounds and none on Cu or Ni, it was off by 264 K (51%; +264 K), or 135 K (26%; +84 K) with graphite, against 66 K. Those figures count as 650 °C the 2 that didn't grow below that, and the 7 that didn't decompose (1 with graphite)."], "members": [{"member": "Ir(100)", "note": "No temperature can be given in RPBE. With shared crowding, 573 K. The precursor's carbon has no sink in the model's main runs, so any that stays shuts the face, and limits the growth by assumption. A lack of deposition by the precursor alone, or a window's upper end, is therefore no sign that it's stable. In the other limit, if its carbon can also become graphite with no barrier, which may be too easy, the precursor alone first goes on depositing at 325 °C in rev-vdW-DF2. Only bare C atoms and chains become graphite, so any other fragments can jam the face, and delay that by over 100 K.", "rev-vdW-DF2": 598.0, "r²SCAN+rVV10": 623.0, "optB88-vdW": 598.0}, {"member": "Ir(111)", "note": "No temperature can be given in RPBE. The precursor's carbon has no sink in the model's main runs, so any that stays shuts the face, and limits the growth by assumption. A lack of deposition by the precursor alone, or a window's upper end, is therefore no sign that it's stable. In the other limit, if its carbon can also become graphite with no barrier, which may be too easy, the precursor alone first goes on depositing at 350 °C in rev-vdW-DF2. Only bare C atoms and chains become graphite, so any other fragments can jam the face, and delay that by over 100 K.", "rev-vdW-DF2": 623.0, "r²SCAN+rVV10": 698.0, "optB88-vdW": 623.0}, {"member": "Ir(211)", "note": "In the model all sites are alike, and each fragment and top has the best place that was found, so on this face every site can act as the step's edge, and the terraces have no paths of their own. As the precursor lands, a ligand already lets go of much of its hold on the metal, so its binding includes that, and its first barriers aren't those of the whole molecule. Whether a search finds such a form is partly chance, and can make similar precursors' binding differ by over 2 eV. The precursor's carbon has no sink in the model's main runs, so any that stays shuts the face, and limits the growth by assumption. A lack of deposition by the precursor alone, or a window's upper end, is therefore no sign that it's stable. In the other limit, if its carbon can also become graphite with no barrier, which may be too easy, the precursor alone first goes on depositing at 375 °C in rev-vdW-DF2. Only bare C atoms and chains become graphite, so any other fragments can jam the face, and delay that by over 100 K.", "rev-vdW-DF2": 648.0, "r²SCAN+rVV10": 673.0, "optB88-vdW": 673.0, "RPBE": 673.0}], "agreement": {"margin": 25.0, "all methods but RPBE": {"on_each_member's_sign": {"agree": 3, "disagree": 0}, "on_each_pair's_order": {"agree": 1, "disagree": 0, "too_close_to_tell": 2}}, "all methods": {"on_each_member's_sign": {"agree": 3, "disagree": 0}, "on_each_pair's_order": {"agree": 1, "disagree": 0, "too_close_to_tell": 2}}, "r²SCAN+rVV10 against rev-vdW-DF2": {"on_each_member's_sign": {"agree": 3, "disagree": 0}, "on_each_pair's_order": {"agree": 1, "disagree": 0, "too_close_to_tell": 2}, "mean_difference": 41.7, "mean_absolute_difference_as_percent_of_the_mean_size": 6.7, "mean_absolute_difference_in_changes_between_members_as_percent_of_their_mean_size": 100.0}, "optB88-vdW against rev-vdW-DF2": {"on_each_member's_sign": {"agree": 3, "disagree": 0}, "on_each_pair's_order": {"agree": 1, "disagree": 0, "too_close_to_tell": 2}, "mean_difference": 8.33, "mean_absolute_difference_as_percent_of_the_mean_size": 1.3, "mean_absolute_difference_in_changes_between_members_as_percent_of_their_mean_size": 50.0}}}, {"quantity": "the width of the film's window of self-limited growth up to 400 °C, in K (25 for each temperature in it)", "methods_and_checks": ["Our own mean-field simulations of thermal ALD on one face of the film, every 25 °C from 50 to 650 °C, with rate constants from plane-wave DFT: rev-vdW-DF2's structures and vibrations, and each functional's single points. Doses are 10 Pa of the precursor for 2 s and 100 Pa of each co-reactant for 10 s. optB88-vdW is close kin to rev-vdW-DF2, and RPBE has no dispersion, which can give a molecule a false barrier to landing. The model has only the film's own surface and buries free carbon only where a quantity says so, so it can miss the decomposition that ends a real window. It assumes that by-products never return, so that an uphill cycle can run, that a dose of Si or B limits itself, and that just one layer of a compound film can react in a cycle, and mixes freely. It also assumes that H and a co-reactant's own species don't crowd the precursor's, though in DFT's layers they do. Many windows rest on that, so a note gives rev-vdW-DF2's value with shared crowding where it differs. Each cycle has its own list of steps, whose choice can change a carbon-bearing precursor's growth hundreds of times, and decide whether there is any. A full layer can jam, since a step's products need their whole size in it, which can give a false lack of growth. Growth can be very sensitive to those sizes: making one residue 7% smaller cut one cycle's a hundredfold, and giving fragments that differ only in H their own sizes, in place of one, moved some onsets by over 200 K, in several functionals alike. Growth counts as the film's where it's near its composition, the precursor doesn't go on depositing with its residues, and no one foreign solid stays favoured, with over one atom a nm² of its foreign elements on the face, through all the doses (in unlimited growth, the precursor's) of the last cycle, or of most of the last ones where they swing. One usually is after some dose, so a real film may be impure. Growth doesn't count as self-limited where a longer dose of the precursor, or of a co-reactant with Al or Zn, was found to raise the deposit steeply, to several layers. All four functionals put every checked deposition from a halide, a carbonyl or RuO4 too far uphill, by about half of its enthalpy's mean size, so a lack of growth, or etching, may be false even where they agree. This model missed our pass mark against published processes (70% of each outcome right, and temperatures within 50 K, better than guessing their median and 75% in order). So did an earlier version, whose cases guided its changes. It ran at its own doses, on flat faces, and is fitted to no case, but wasn't built blind to any. Growth counted, self-limited or not, at any temperature that the paper tried, unless one foreign solid stayed favoured. The figures are rev-vdW-DF2's. Its new cases are too few for a pass. Of 6 processes that grew the metal, it grew it in 3, but all of those are just old cases with one more dose. In 6 that grew an oxide or a nitride, it grew no metal, but nothing else either. For 7 precursors, its temperatures of decomposition were a mean 219 K from the published ones (42% of the absolute temperature; +162 K with its sign), or 120 K (23%; +40 K) if their carbon can become graphite, against 85 K for guessing their median. Many of the published ones are only upper bounds, and one is disputed. On the old cases, which are no test of the changes, it grew the metal in 19 of the 24 that did (RPBE in 4, and rev-vdW-DF2 in 2 if every adsorbate crowds every other), and wrongly in 3 of the 11 that didn't. It was off by 78 K (16%; +58 K) in 18 lowest reported temperatures of growth, against 47 K for guessing, and by 267 K (50%; +255 K) in 8 of decomposition, or 126 K (24%; +37 K) with graphite, against 86 K. Temperatures outside 50 to 650 °C count as those ends, and without graphite 9 of the 15 precursors didn't decompose below 650 °C. Most of the processes that grew the metal burn the ligands of Ru, Rh or Ir, and none confirms the model's growth from a chloride, or of a silicide or an aluminide. The model also missed our pass mark on published processes for Co, Cu, Ni, Pt, W and four nitrides, with no silicide or aluminide among them. They were listed beforehand, but the model was then changed after runs on closely related cycles, and a few weren't calculated. In rev-vdW-DF2 it grew the metal in 13 of 15 that did (7 if every adsorbate crowds every other, and 4 in RPBE), though two of those were only a Cu precursor's own decomposition. The count stayed at 13 until more of nitrogen's steps were added, which made it 14, but that came after these results had been seen, so the gain is no test. It grew the metal in just 2 of 12 more that had been set aside as poorer tests. It grew a conducting nitride in 2 of 10 that did, and only from 450 °C. Of 28 that gave an oxide, another nitride or nothing, it wrongly grew the conductor in 11 (4 with that crowding), and nothing in 14. With O₂ or O₃ as the only co-reactant, all 12 processes of Co, Cu, Ni and W really gave oxides, but it gave the metal in 7. It was off by a mean 122 K (23% of the absolute temperature; +89 K with its sign) in 11 lowest reported temperatures of growth, most of all on the nitrides, against 79 K for guessing their median. In 11 temperatures of decomposition, many only bounds and none on Cu or Ni, it was off by 264 K (51%; +264 K), or 135 K (26%; +84 K) with graphite, against 66 K. Those figures count as 650 °C the 2 that didn't grow below that, and the 7 that didn't decompose (1 with graphite)."], "members": [{"member": "Ir(100)", "note": "With shared crowding, 25 K. The precursor's own deposition leaves 25 K of rev-vdW-DF2's window if its carbon can also become graphite with no barrier. At 350 °C rev-vdW-DF2 favours solid C after Ir(EtCp)(cod), by 0.97 eV an atom. The model keeps such atoms on top, for another dose to remove, so a real film may be less pure, or that solid. The precursor's carbon has no sink in the model's main runs, so any that stays shuts the face, and limits the growth by assumption. A lack of deposition by the precursor alone, or a window's upper end, is therefore no sign that it's stable. In the other limit, if its carbon can also become graphite with no barrier, which may be too easy, the precursor alone first goes on depositing at 325 °C in rev-vdW-DF2. Only bare C atoms and chains become graphite, so any other fragments can jam the face, and delay that by over 100 K.", "rev-vdW-DF2": 125.0, "r²SCAN+rVV10": 125.0, "optB88-vdW": 150.0, "RPBE": 0.0}, {"member": "Ir(111)", "note": "The precursor's carbon has no sink in the model's main runs, so any that stays shuts the face, and limits the growth by assumption. A lack of deposition by the precursor alone, or a window's upper end, is therefore no sign that it's stable. In the other limit, if its carbon can also become graphite with no barrier, which may be too easy, the precursor alone first goes on depositing at 350 °C in rev-vdW-DF2. Only bare C atoms and chains become graphite, so any other fragments can jam the face, and delay that by over 100 K.", "rev-vdW-DF2": 0.0, "r²SCAN+rVV10": 75.0, "optB88-vdW": 0.0, "RPBE": 0.0}, {"member": "Ir(211)", "note": "With shared crowding, 0 K. The precursor's own deposition leaves 50 K of rev-vdW-DF2's window if its carbon can also become graphite with no barrier. At 375 °C rev-vdW-DF2 favours solid C after Ir(EtCp)(cod), by 0.72 eV an atom. The model keeps such atoms on top, for another dose to remove, so a real film may be less pure, or that solid. In the model all sites are alike, and each fragment and top has the best place that was found, so on this face every site can act as the step's edge, and the terraces have no paths of their own. As the precursor lands, a ligand already lets go of much of its hold on the metal, so its binding includes that, and its first barriers aren't those of the whole molecule. Whether a search finds such a form is partly chance, and can make similar precursors' binding differ by over 2 eV. The precursor's carbon has no sink in the model's main runs, so any that stays shuts the face, and limits the growth by assumption. A lack of deposition by the precursor alone, or a window's upper end, is therefore no sign that it's stable. In the other limit, if its carbon can also become graphite with no barrier, which may be too easy, the precursor alone first goes on depositing at 375 °C in rev-vdW-DF2. Only bare C atoms and chains become graphite, so any other fragments can jam the face, and delay that by over 100 K. At 350 °C in r²SCAN+rVV10; 350 °C in optB88-vdW the cycles don't settle, but swing, and their mean is given. Such swings need the model's uniform layer, and may not be real.", "rev-vdW-DF2": 100.0, "r²SCAN+rVV10": 75.0, "optB88-vdW": 50.0, "RPBE": 75.0}], "agreement": {"margin": 25.0, "all methods but RPBE": {"on_each_member's_sign": {"agree": 2, "disagree": 0, "too_close_to_tell": 1}, "on_each_pair's_order": {"agree": 1, "disagree": 0, "too_close_to_tell": 2}}, "all methods": {"on_each_member's_sign": {"agree": 1, "disagree": 0, "too_close_to_tell": 2}, "on_each_pair's_order": {"agree": 0, "disagree": 1, "too_close_to_tell": 2}}, "r²SCAN+rVV10 against rev-vdW-DF2": {"on_each_member's_sign": {"agree": 2, "disagree": 0, "too_close_to_tell": 1}, "on_each_pair's_order": {"agree": 1, "disagree": 0, "too_close_to_tell": 2}, "mean_difference": 16.7, "mean_absolute_difference_as_percent_of_the_mean_size": 44.4, "mean_absolute_difference_in_changes_between_members_as_percent_of_their_mean_size": 80.0}, "optB88-vdW against rev-vdW-DF2": {"on_each_member's_sign": {"agree": 2, "disagree": 0, "too_close_to_tell": 1}, "on_each_pair's_order": {"agree": 2, "disagree": 0, "too_close_to_tell": 1}, "mean_difference": -8.33, "mean_absolute_difference_as_percent_of_the_mean_size": 33.3, "mean_absolute_difference_in_changes_between_members_as_percent_of_their_mean_size": 60.0}, "RPBE against rev-vdW-DF2": {"on_each_member's_sign": {"agree": 1, "disagree": 0, "too_close_to_tell": 2}, "on_each_pair's_order": {"agree": 1, "disagree": 0, "too_close_to_tell": 2}, "mean_difference": -50.0, "mean_absolute_difference_as_percent_of_the_mean_size": 66.7, "mean_absolute_difference_in_changes_between_members_as_percent_of_their_mean_size": 100.0}}}]}